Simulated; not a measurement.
{"formula": "Pb6Sb2O13", "space_group": "Imm2", "property": "orbital make-up of the electronic states", "method": {"name": "r²SCAN, with Löwdin's projections of the states", "program": "our DFT code", "known_error": "In our tests on 61 crystals, our DFT code and VASP agreed within 0.05 eV on a centre and 1 point on a share nine times in ten, but another choice of orbitals often changes a share by 10 to 60% of itself, and typically moves a centre by 0.1 eV, or by 0.3 for an early metal's d and 0.7 for a metal's p."}, "notes": ["Our DFT code projects the states on free atoms' orbitals, made orthogonal by Löwdin's method, and our own script averages over energy, so counts and shares are approximate.", "A shell's centre is the mean energy of the middle 80% of its filled states, over all its element's atoms, and its marks are the means around their 10% and 90% points. Its count includes its share of the bonds, so a formally empty shell has one too.", "What a shell has below the lowest energy that is counted, as in the 2s bands of N, O and F, is left out, so its count can be short.", "Energies are from the valence-band top, and states are counted down to −12 eV, or −17 for Pb 6s and Sb 5s. A shell may have gaps between its marks, so its centre is a mean and needn't be a level. Weight in a distant band can pull a mark far out, and the centre too.", "The shares of the highest filled and the lowest empty state are means over any states that are degenerate with them. Those within 0.3 eV can differ, since a flatter band nearby can outweigh that state.", "The rest of the states lies in shells that aren't named, such as most elements' outer s, or in no orbital, as between the atoms.", "These states are calculated without spin–orbit coupling, which would split Pb 6p and Sb 5p.", "The remaining notes are on the crystal's structure and ground state.", "The gap in r²SCAN is typically 20 to 30% too narrow, by our tests."], "values": {"filled_shells": {"Pb 6s": {"electrons_per_atom": 1.5, "centre_eV": -5.8, "lower_mark_eV": -7.7, "upper_mark_eV": -0.4}, "Pb 6p": {"electrons_per_atom": 0.9, "centre_eV": -3.06, "lower_mark_eV": -5.2, "upper_mark_eV": -1.3}, "Sb 5s": {"electrons_per_atom": 0.7, "centre_eV": -8.04, "lower_mark_eV": -9.5, "upper_mark_eV": -5.0}, "Sb 5p": {"electrons_per_atom": 1.1, "centre_eV": -4.53, "lower_mark_eV": -6.5, "upper_mark_eV": -2.7}, "O 2p": {"electrons_per_atom": 5.0, "centre_eV": -2.31, "lower_mark_eV": -5.8, "upper_mark_eV": -0.6}}, "shares_within_0.3_eV_of_the_valence_band_top_percent": {"O 2p": 71, "Pb 6s": 23, "Pb 6p": 4, "the rest": 2}, "shares_within_0.3_eV_of_the_conduction_band_bottom_percent": {"Pb 6p": 36, "O 2p": 26, "Pb 6s": 18, "Sb 5s": 7, "Sb 5p": 1, "the rest": 13}, "shares_of_the_highest_filled_state_percent": {"O 2p": 70, "Pb 6s": 25, "Pb 6p": 3, "the rest": 1}, "shares_of_the_lowest_empty_state_percent": {"Pb 6p": 45, "O 2p": 20, "Pb 6s": 14, "Sb 5s": 6, "Sb 5p": 1, "the rest": 14}}, "structure": {"cell": {"a": 7.583, "b": 7.647, "c": 10.816}, "sites": [["Pb", "4c", 0.2499, 0, 0], ["Pb", "4c", 0.2528, 0, 0.4992], ["Pb", "4d", 0, 0.2466, 0.7467], ["Sb", "4d", 0, 0.2506, 0.2513], ["O", "2a", 0, 0, 0.3094], ["O", "2a", 0, 0, 0.6165], ["O", "2a", 0, 0, 0.9081], ["O", "2b", 0, 0.5, 0.1942], ["O", "2b", 0, 0.5, 0.589], ["O", "8e", 0.1893, 0.2866, 0.3743], ["O", "8e", 0.192, 0.2149, 0.1283]], "relaxed_in": "r²SCAN", "starting_structure": "a guess, made by putting other elements into another crystal's structure, and relaxing or resizing it with learned potentials"}, "ground_state": {"method": "r²SCAN", "program": "our DFT code", "energy_above_hull_meV_per_atom": 0, "magnetic_order": "none"}, "run_times": {"this_property": ["Our DFT code, r²SCAN single point with density of states (21 atoms, 5×5×5 k-mesh, 11×11×11 k-mesh for the density of states): 2.4 min on 16 vCPUs (Intel Xeon)."]}}